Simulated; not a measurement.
{"material": "I-42d AgAlTe₂(110) on P4₂/mnm GeO₂(100)", "family": "junctions of semiconductors and insulators", "design": {"substrate": "GeO2", "film": "AgAlTe2", "fit": 1}, "method": "One abrupt interface between two stoichiometric slabs in vacuum, at 0 K, with the film strained to the substrate. Indices are on the axes of each space group's standard setting. Each crystal was relaxed beforehand in r²SCAN+rVV10 in VASP. The learned potential PET-MAD ranked its faces and endings, and with D3 chose the arrangement, and but for magnetic metals and some other magnets set the film's thinning and inner displacements and each slab's far face, which DFT holds as they are. r²SCAN+rVV10 in our DFT code (PAW, 480 eV, dipole correction) relaxed up to 6 Å on each side of the interface, and the same atoms of each slab alone, for up to three pairs of endings. The values are those of the pair with the highest work of separation less the cost of its two cuts, which is the potential's less what the bare slabs gain in DFT. Band edges are those of the unstrained bulk crystals in HSE06, plus any spin–orbit shift from r²SCAN in VASP, lined up by the atoms' potentials in each slab's middle, and followed to the interface along any field there.", "check_against_measurements": {"summary": "The valence offsets were compared with published measurements on 103 pairs, whatever face was measured, and the conduction offsets on 40, many of them derived from measured gaps. They were 0.91 and 0.93 eV off (root mean square). Half of the valence offsets were within 0.38 eV, but 19 missed by over 1 eV, and the worst by 3.9 eV. Sorted afterwards, those with a face that is said to be made neutral by a partly filled plane, or with a warning of a field, did no better than predicting no change, and those with a gap of over 6 eV were about 1.2 eV off. The work and the dipole are unchecked. About a fifth of the library was added after this comparison: most of its magnets, ordered alloys and semimetals, every crystal of over 24 atoms, and those with Pr, Nd or a noble gas.", "properties": {"valence offset": {"bar": "missed, with a mean error in a change of 0.92 eV, against a bar of 0.35 and 1.76 for predicting no change", "least_change_taken_as_resolved": "0.95 eV"}, "conduction offset": {"bar": "missed, with a mean error in a change of 0.70 eV, against a bar of 0.35 and 1.42 for predicting no change", "least_change_taken_as_resolved": "0.95 eV"}}}, "known_limit": "Our DFT code often warns that a k-mesh, which is shifted off Γ, lacks the crystal's symmetry. For 107 bulk crystals with that warning, the HSE06 gaps were within 0.1 eV of VASP's. Its effect on the slabs is untested.", "warnings": ["Nothing tests how far the two crystals would react in time, or whether this interface could be grown. Other faces, endings or oxygen contents can give very different values."], "substrate": {"formula": "GeO2", "space_group": "P4_2/mnm", "lattice_lengths_A": [4.4, 4.4, 2.875], "face": "(100)", "cells_in_the_ending": 1, "outer_planes_before_relaxing": "O, Ge at 0.9 Å, O at 1.7 Å, O at 2.2 Å", "on_the_relaxed_bare_face": "each element's outermost atom lies at a depth of 0.0 Å for O and 1.0 Å for Ge", "hse06_gap_eV": 3.75, "r2scan_rvv10_gap_without_spin_orbit_coupling_eV": 2.51, "spin_orbit_coupling_included": true, "bare_ionisation_energy_eV": 9.57, "bare_electron_affinity_eV": 5.82}, "film": {"formula": "AgAlTe2", "space_group": "I-42d", "lattice_lengths_A": [6.338, 6.338, 12.03], "face": "(110)", "cells_in_the_ending": 1, "outer_planes_before_relaxing": "AgAlTe₂, AgAlTe₂ at 2.3 Å", "on_the_relaxed_bare_face": "each element's outermost atom lies at a depth of 0.0 Å for Te, 1.3 Å for Al and 1.4 Å for Ag", "note": "The lattice lengths are the unstrained crystal's, and the bare levels the strained film's.", "hse06_gap_eV": 1.96, "r2scan_rvv10_gap_without_spin_orbit_coupling_eV": 1.71, "spin_orbit_coupling_included": true, "bare_ionisation_energy_eV": 5.44, "bare_electron_affinity_eV": 3.48}, "fit": "1 cell of AgAlTe₂(110) on 4 of GeO₂(100), with [1-11] along [01-2], in 50.6 Å² and 132 atoms; the film is strained by −1.8% and −4.4% in the plane and +3.4% along its normal", "values": {"valence_offset_eV": 3.24, "conduction_offset_eV": 1.45, "work_of_separation_J_per_m2": 0.59, "shortest_distance_across_A": 1.82, "interface_dipole_eV": -0.89, "alignment": "staggered (type II), with the lower conduction edge in GeO₂ and the higher valence edge in AgAlTe₂"}, "standard_errors": {}, "definitions": {"valence_offset_eV": "The film's valence edge less the substrate's.", "conduction_offset_eV": "The film's conduction edge less the substrate's.", "work_of_separation_J_per_m2": "The energy to part the interface into two relaxed slabs, with the film still strained.", "shortest_distance_across_A": "The shortest distance between an atom of the substrate and one of the film.", "interface_dipole_eV": "How far joining raises the film's levels against the substrate's, from where a common vacuum level puts them."}, "search": ["the learned potential PET-MAD, with D3's dispersion, relaxed 32 placings, and has a work of separation of 0.58 J/m² for this one", "GeO₂ ends, before relaxing and in one cell of its face, in O, Ge at 0.9 Å, O at 1.7 Å, O at 2.2 Å", "AgAlTe₂ ends, before relaxing and in one cell of its face, in AgAlTe₂, AgAlTe₂ at 2.3 Å"], "other_endings": [], "bonding": "shortest distance across 1.82 Å (Al–O, the film's atom first); contacts within 1.17 times their covalent radii and 0.7 Å of both atoms' shortest: Al–O 2.0 per nm² at 1.82 Å, Te–Ge 2.0 per nm² at 2.78 Å", "structure": {"cell_A": [[5.751, 4.4, 0.0], [-5.751, 4.4, 0.0], [0.0, 0.0, 51.84]], "symbols": "O Ge O O Ge O O Ge O O Ge O O Ge O O Ge O O Ge O O Ge O O Ge O O Ge O O Ge O O Ge O O Ge O O Ge O O Ge O O Ge O O Ge O O Ge O O Ge O O Ge O O Ge O O Ge O O Ge O O Ge O O Ge O O Ge O O Ge O O Ge O O Ge O O Ge O O Ge O O Ge O Te Ag Al Te Te Ag Al Te Te Ag Al Te Te Ag Al Te Te Ag Al Te Te Ag Al Te Te Ag Al Te Te Ag Al Te Te Ag Al Te", "substrate_atoms": 96, "positions_from_the_learned_potential_A": [[-2.88, 6.0, 6.73], [-1.44, 6.52, 7.7], [2.88, 3.2, 8.47], [-1.44, 5.32, 9.09], [-2.88, 4.4, 9.9], [4.31, 3.54, 10.75], [-2.88, 5.74, 11.25], [-1.44, 6.6, 12.1], [2.88, 3.06, 12.96], [-1.44, 5.26, 13.45], [-2.88, 4.4, 14.3], [4.31, 3.54, 15.16], [-2.88, 5.74, 15.65], [-1.44, 6.6, 16.5], [2.88, 3.06, 17.36], [-1.44, 5.26, 17.85], [-2.88, 4.4, 18.7], [4.31, 3.54, 19.58], [-2.87, 5.73, 20.1], [-1.43, 6.6, 20.9], [2.86, 3.1, 21.76], [-1.43, 5.41, 22.37], [-2.88, 4.38, 23.27], [4.31, 3.81, 24.04], [-0.0, 1.6, 6.73], [1.44, 2.12, 7.7], [0.0, 3.2, 8.47], [-4.31, 5.32, 9.09], [0.0, 0.0, 9.9], [1.44, 3.54, 10.75], [-0.0, 1.34, 11.25], [1.44, 2.2, 12.1], [0.0, 3.06, 12.96], [-4.31, 5.26, 13.45], [0.0, 0.0, 14.3], [1.44, 3.54, 15.16], [-0.0, 1.34, 15.65], [1.44, 2.2, 16.5], [0.0, 3.06, 17.36], [-4.31, 5.26, 17.85], [0.0, 0.0, 18.7], [1.45, 3.54, 19.57], [-0.01, 1.34, 20.08], [1.43, 2.18, 20.89], [0.02, 3.12, 21.71], [-4.34, 5.41, 22.39], [0.01, 8.72, 23.06], [1.38, 3.79, 24.12], [-0.0, 6.0, 6.73], [1.44, 6.52, 7.7], [0.0, 7.6, 8.47], [1.44, 5.32, 9.09], [0.0, 4.4, 9.9], [-4.31, 3.54, 10.75], [-0.0, 5.74, 11.25], [1.44, 6.6, 12.1], [0.0, 7.46, 12.96], [1.44, 5.26, 13.45], [0.0, 4.4, 14.3], [-4.31, 3.54, 15.16], [-0.0, 5.74, 15.65], [1.44, 6.6, 16.5], [0.0, 7.46, 17.36], [1.44, 5.26, 17.85], [0.0, 4.4, 18.7], [-4.31, 3.56, 19.57], [0.02, 5.73, 20.1], [1.45, 6.64, 20.91], [-0.0, 7.51, 21.72], [1.44, 5.38, 22.4], [-0.05, 4.33, 23.03], [-4.4, 3.68, 24.07], [2.87, 6.0, 6.73], [-1.44, 2.12, 7.7], [-2.88, 3.2, 8.47], [4.31, 5.32, 9.09], [2.88, 4.4, 9.9], [-1.44, 3.54, 10.75], [2.88, 5.74, 11.25], [-1.44, 2.2, 12.1], [-2.88, 3.06, 12.96], [4.31, 5.26, 13.45], [2.88, 4.4, 14.3], [-1.44, 3.54, 15.16], [2.88, 5.74, 15.65], [-1.44, 2.2, 16.5], [-2.88, 3.06, 17.36], [4.31, 5.26, 17.85], [2.88, 4.4, 18.7], [-1.44, 3.56, 19.58], [2.87, 5.74, 20.1], [-1.45, 2.24, 20.9], [-2.89, 3.14, 21.78], [4.32, 5.42, 22.31], [2.92, 4.39, 23.03], [-1.36, 3.63, 24.02], [2.87, 5.51, 45.11], [-3.88, 3.24, 43.78], [1.92, 3.59, 43.82], [-2.74, 5.73, 44.45], [-0.12, 3.34, 42.24], [3.76, 5.51, 42.48], [-1.49, 5.55, 42.18], [-0.16, 7.79, 41.98], [-2.93, 5.55, 39.97], [1.3, 3.43, 39.86], [-4.41, 3.43, 39.87], [2.83, 5.71, 39.77], [-0.04, 7.91, 37.65], [-1.57, 5.64, 37.55], [-1.54, 1.23, 37.55], [-0.06, 3.35, 37.44], [2.82, 5.55, 35.34], [-4.45, 3.43, 35.22], [1.34, 3.43, 35.23], [-2.92, 5.71, 35.13], [-0.04, 3.51, 33.01], [-1.57, 1.24, 32.92], [-1.54, 5.62, 32.91], [-0.06, 7.75, 32.81], [-2.98, 5.59, 30.73], [1.32, 3.55, 30.54], [-4.45, 3.44, 30.58], [2.89, 5.81, 30.51], [-0.23, 7.78, 28.49], [-1.76, 5.31, 28.27], [-1.44, 1.27, 28.28], [0.12, 3.33, 28.06], [2.84, 5.85, 26.22], [-4.04, 3.99, 26.71], [1.69, 3.55, 25.91], [-2.5, 5.95, 25.69]], "relaxed_positions_A": [[-2.88, 6.0, 6.73], [-1.44, 6.52, 7.7], [2.88, 3.2, 8.47], [-1.44, 5.32, 9.09], [-2.88, 4.4, 9.9], [4.31, 3.54, 10.75], [-2.88, 5.74, 11.25], [-1.44, 6.6, 12.1], [2.88, 3.06, 12.96], [-1.44, 5.26, 13.45], [-2.88, 4.4, 14.3], [4.31, 3.54, 15.16], [-2.88, 5.74, 15.65], [-1.44, 6.6, 16.5], [2.88, 3.06, 17.36], [-1.44, 5.26, 17.85], [-2.88, 4.4, 18.7], [4.31, 3.53, 19.55], [-2.87, 5.73, 20.07], [-1.44, 6.59, 20.9], [2.87, 3.11, 21.74], [-1.41, 5.39, 22.34], [-2.88, 4.39, 23.31], [4.34, 3.73, 23.98], [-0.0, 1.6, 6.73], [1.44, 2.12, 7.7], [0.0, 3.2, 8.47], [-4.31, 5.32, 9.09], [0.0, 0.0, 9.9], [1.44, 3.54, 10.75], [-0.0, 1.34, 11.25], [1.44, 2.2, 12.1], [0.0, 3.06, 12.96], [-4.31, 5.26, 13.45], [0.0, 0.0, 14.3], [1.44, 3.54, 15.16], [0.0, 1.34, 15.65], [1.44, 2.2, 16.5], [0.0, 3.06, 17.36], [-4.31, 5.26, 17.85], [0.0, 0.0, 18.7], [1.45, 3.53, 19.54], [-0.01, 1.33, 20.06], [1.44, 2.17, 20.9], [0.02, 3.12, 21.66], [-4.35, 5.39, 22.36], [0.01, 8.7, 23.04], [1.37, 3.68, 24.05], [-0.0, 6.0, 6.73], [1.44, 6.52, 7.7], [0.0, 7.6, 8.47], [1.44, 5.32, 9.09], [0.0, 4.4, 9.9], [-4.31, 3.54, 10.75], [-0.0, 5.74, 11.25], [1.44, 6.6, 12.1], [0.0, 7.46, 12.96], [1.44, 5.26, 13.45], [0.0, 4.4, 14.3], [-4.31, 3.54, 15.16], [0.0, 5.74, 15.65], [1.44, 6.6, 16.5], [0.0, 7.46, 17.36], [1.44, 5.26, 17.85], [0.0, 4.4, 18.7], [-4.31, 3.54, 19.54], [0.02, 5.72, 20.08], [1.46, 6.63, 20.92], [-0.0, 7.51, 21.68], [1.43, 5.36, 22.37], [-0.05, 4.31, 23.0], [-4.4, 3.63, 24.03], [2.87, 6.0, 6.73], [-1.44, 2.12, 7.7], [-2.88, 3.2, 8.47], [4.31, 5.32, 9.09], [2.88, 4.4, 9.9], [-1.44, 3.54, 10.75], [2.88, 5.74, 11.25], [-1.44, 2.2, 12.1], [-2.88, 3.06, 12.96], [4.31, 5.26, 13.45], [2.88, 4.4, 14.3], [-1.44, 3.54, 15.16], [2.88, 5.74, 15.65], [-1.44, 2.2, 16.5], [-2.88, 3.06, 17.36], [4.31, 5.26, 17.85], [2.88, 4.4, 18.7], [-1.44, 3.54, 19.54], [2.86, 5.74, 20.07], [-1.46, 2.23, 20.91], [-2.89, 3.14, 21.76], [4.33, 5.39, 22.29], [2.92, 4.39, 23.07], [-1.35, 3.57, 23.97], [2.79, 5.46, 45.03], [-3.96, 3.19, 43.7], [1.84, 3.54, 43.73], [-2.82, 5.68, 44.37], [-0.2, 3.29, 42.15], [3.68, 5.46, 42.4], [-1.58, 5.51, 42.1], [-0.24, 7.74, 41.9], [-3.01, 5.5, 39.89], [1.22, 3.38, 39.78], [-4.49, 3.38, 39.79], [2.75, 5.66, 39.68], [-0.12, 7.86, 37.57], [-1.65, 5.59, 37.47], [-1.62, 1.18, 37.47], [-0.14, 3.3, 37.36], [2.74, 5.5, 35.25], [-4.53, 3.38, 35.14], [1.26, 3.38, 35.15], [-3.0, 5.66, 35.05], [-0.12, 3.46, 32.93], [-1.65, 1.19, 32.84], [-1.62, 5.58, 32.83], [-0.14, 7.7, 32.73], [-3.09, 5.56, 30.66], [1.25, 3.57, 30.51], [-4.53, 3.4, 30.51], [2.86, 5.78, 30.36], [-0.3, 7.71, 28.39], [-1.81, 5.21, 28.28], [-1.5, 1.21, 28.13], [0.1, 3.26, 27.96], [2.78, 5.79, 26.02], [-4.06, 3.93, 26.68], [1.63, 3.46, 25.84], [-2.5, 5.86, 25.64]], "largest_force_eV_per_A": 0.084}, "run_times": ["structure search with the learned potential PET-MAD and D3 (132 atoms): 525 s on 16 vCPUs (AMD EPYC).", "r²SCAN+rVV10 potentials and edges of a bulk crystal in our DFT code, 2 runs (6 to 8 atoms): 4 to 5 s each on 16 vCPUs (AMD EPYC).", "HSE06 band edges of a bulk crystal in our DFT code, 2 runs (6 to 8 atoms): 5 to 17 s each on 16 vCPUs (AMD EPYC).", "r²SCAN+rVV10 relaxation of a slab in our DFT code, 3 runs (36 to 132 atoms): 44 to 483 s each on 16 vCPUs (AMD EPYC, Intel Xeon).", "r²SCAN+rVV10 single point of a slab in our DFT code, 3 runs (36 to 132 atoms): 30 to 308 s each on 16 vCPUs (AMD EPYC, Intel Xeon)."]}